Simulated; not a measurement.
{"series": "On oxides, a metal atom takes 3 Cl and then 2 PMe₃", "what_changes": "the surface", "about": "These values are gathered from the members' own records, and the series may have further members that aren't given here. A pair of members is compared in the methods that have both. The methods disagree on it if two put it in opposite orders, each by more than any stated margin, and it's otherwise too close to tell if one is within that margin. Signs are counted likewise. A percentage is null where the mean size is within the margin. Agreement between methods doesn't show that they're right.", "quantities": [{"quantity": "the energy to take up the last ligand, in eV", "methods_and_checks": ["A model of a step in thermal atomic layer etching. Materials and reagents are varied systematically, so this pair needn't be a known or workable etch. Each value is the energy of its equation's right side less the left, so a large positive one is a very unfavourable step. What isn't in square brackets is a gas. Each gas is the one written molecule, though some would condense or form dimers, as those of Al and Ga do strongly. Plane-wave PAW DFT, with no zero-point terms. Learned potentials proposed the structures, r²SCAN+rVV10 converged them, and any other method is a single point on those. RPBE has no dispersion term, so can put a state that dispersion binds, as it does a large adsorbed molecule, far too high. This sort of step hasn't been checked against measurements on surfaces. With two or more ligands on the atom, one search alone can miss a far lower form. "], "members": [{"member": "bare amorphous Al₂O₃", "note": "[Al with 3 Cl and 1 PMe₃, 3 H] + PMe₃ → [Al with 3 Cl and 2 PMe₃, 3 H]. With 3 Cl and 1 PMe₃, 1 proton lies under the surface, and no way there was calculated. So that state's energy isn't that of binding on top. With 3 Cl and 1 PMe₃, 1 of the surface's own O has changed site. That state's energy includes this, on which the methods can differ much. With 3 Cl and 1 PMe₃, the Al atom has moved 2.4 Å from its site, and is already partly removed. With 3 Cl and 2 PMe₃, 1 proton lies under the surface, and no way there was calculated. So that state's energy isn't that of binding on top. With 3 Cl and 2 PMe₃, 1 of the surface's own O has changed site. That state's energy includes this, on which the methods can differ much. With 3 Cl and 2 PMe₃, the Al atom has moved 3.7 Å from its site, and is already partly removed. PMe₃ is trimethylphosphine. By a learned potential, the surface with 3 Cl and 2 PMe₃ on its Al atom and 3 H on its O atoms is metastable by about 0.4 eV. Its own record lists a doubt.", "r²SCAN+rVV10": -0.15, "HSE06-D3(BJ)": -0.28, "rev-vdW-DF2": -0.22, "ωB97M-V": -0.18}, {"member": "bare bixbyite In₂O₃(111)", "note": "No reliable value was found."}, {"member": "bare bixbyite Y₂O₃(111)", "note": "[Y with 3 Cl and 1 PMe₃, 3 H] + PMe₃ → [Y with 3 Cl and 2 PMe₃, 3 H]. With 3 Cl and 1 PMe₃, 1 Cl lies under the surface, and no way there was calculated. So that state's energy isn't that of binding on top. With 3 Cl and 1 PMe₃, 2 of the surface's own O have changed site. That state's energy includes this, on which the methods can differ much. With 3 Cl and 2 PMe₃, 1 Cl lies under the surface, and no way there was calculated. So that state's energy isn't that of binding on top. With 3 Cl and 2 PMe₃, 2 of the surface's own O have changed site. That state's energy includes this, on which the methods can differ much. PMe₃ is trimethylphosphine. By a learned potential, the surface with 3 Cl and 2 PMe₃ on its Y atom and 3 H on its O atoms is metastable by about 1.2 eV.", "r²SCAN+rVV10": -0.63, "HSE06-D3(BJ)": -0.75, "rev-vdW-DF2": -0.51, "RPBE": 0.52, "ωB97M-V": -0.7}, {"member": "bare hexagonal La₂O₃(0001)", "note": "[La with 3 Cl and 1 PMe₃, 3 H] + PMe₃ → [La with 3 Cl and 2 PMe₃, 3 H]. PMe₃ is trimethylphosphine. By a learned potential, the surface with 3 Cl and 2 PMe₃ on its La atom and 3 H on its O atoms is metastable by about 1.2 eV.", "r²SCAN+rVV10": -0.41, "HSE06-D3(BJ)": -0.55, "rev-vdW-DF2": -0.33, "RPBE": 0.49, "ωB97M-V": -0.46}, {"member": "bare α-Al₂O₃(0001)", "note": "No reliable value was found."}, {"member": "bare β-Ga₂O₃(010)", "note": "[Ga with 3 Cl and 1 PMe₃, 3 H] + PMe₃ → [Ga with 3 Cl and 2 PMe₃, 3 H]. With 3 Cl and 1 PMe₃, 2 of the surface's own O have changed site. That state's energy includes this, on which the methods can differ much. With 3 Cl and 1 PMe₃, the Ga atom has moved 4.2 Å from its site, and is already partly removed. With 3 Cl and 1 PMe₃, a ligand is mainly bonded to a neighbouring Ga atom. With 3 Cl and 2 PMe₃, 1 of the surface's own O has changed site. That state's energy includes this, on which the methods can differ much. With 3 Cl and 2 PMe₃, the Ga atom has moved 3.3 Å from its site, and is already partly removed. PMe₃ is trimethylphosphine. By a learned potential, the surface with 3 Cl and 2 PMe₃ on its Ga atom and 3 H on its O atoms is metastable by about 1.4 eV. The whole face can rebuild to a lower form.", "r²SCAN+rVV10": -0.65, "HSE06-D3(BJ)": -0.81, "rev-vdW-DF2": -0.55, "RPBE": 0.86, "ωB97M-V": -0.63}]}, {"quantity": "the energy for the atom to leave with its ligands, in eV", "methods_and_checks": ["A model of a step in thermal atomic layer etching. Materials and reagents are varied systematically, so this pair needn't be a known or workable etch. Each value is the energy of its equation's right side less the left, so a large positive one is a very unfavourable step. What isn't in square brackets is a gas. Each gas is the one written molecule, though some would condense or form dimers, as those of Al and Ga do strongly. Plane-wave PAW DFT, with no zero-point terms. Learned potentials proposed the structures, r²SCAN+rVV10 converged them, and any other method is a single point on those. RPBE has no dispersion term, so can put a state that dispersion binds, as it does a large adsorbed molecule, far too high. This sort of step hasn't been checked against measurements on surfaces. With two or more ligands on the atom, one search alone can miss a far lower form. "], "members": [{"member": "bare amorphous Al₂O₃", "note": "[Al with 3 Cl and 2 PMe₃, 3 H] → [vacancy, 3 H] + AlCl₃(PMe₃)₂. With 3 Cl and 2 PMe₃, 1 proton lies under the surface, and no way there was calculated. So that state's energy isn't that of binding on top. With 3 Cl and 2 PMe₃, 1 of the surface's own O has changed site. That state's energy includes this, on which the methods can differ much. With 3 Cl and 2 PMe₃, the Al atom has moved 3.7 Å from its site, and is already partly removed. Around the vacancy, 1 of the surface's own O has changed site. That state's energy includes this, on which the methods can differ much. By a learned potential, the surface with 3 Cl and 2 PMe₃ on its Al atom and 3 H on its O atoms is metastable by about 0.4 eV. Its own record lists a doubt.", "r²SCAN+rVV10": 1.97, "HSE06-D3(BJ)": 2.17, "rev-vdW-DF2": 1.85, "RPBE": -0.26, "ωB97M-V": 2.23}, {"member": "bare bixbyite In₂O₃(111)", "note": "No reliable value was found."}, {"member": "bare bixbyite Y₂O₃(111)", "note": "[Y with 3 Cl and 2 PMe₃, 3 H] → [vacancy, 3 H] + YCl₃(PMe₃)₂. With 3 Cl and 2 PMe₃, 1 Cl lies under the surface, and no way there was calculated. So that state's energy isn't that of binding on top. With 3 Cl and 2 PMe₃, 2 of the surface's own O have changed site. That state's energy includes this, on which the methods can differ much. By a learned potential, the surface with 3 Cl and 2 PMe₃ on its Y atom and 3 H on its O atoms is metastable by about 1.2 eV.", "r²SCAN+rVV10": 6.16, "HSE06-D3(BJ)": 6.43, "rev-vdW-DF2": 5.47, "RPBE": 2.47, "ωB97M-V": 6.7}, {"member": "bare hexagonal La₂O₃(0001)", "note": "[La with 3 Cl and 2 PMe₃, 3 H] → [vacancy, 3 H] + LaCl₃(PMe₃)₂. By a learned potential, the surface with 3 Cl and 2 PMe₃ on its La atom and 3 H on its O atoms is metastable by about 1.2 eV.", "r²SCAN+rVV10": 4.22, "HSE06-D3(BJ)": 4.78, "rev-vdW-DF2": 3.58, "RPBE": 0.5, "ωB97M-V": 4.41}, {"member": "bare α-Al₂O₃(0001)", "note": "[Al with 3 Cl and 2 PMe₃, 3 H] → [vacancy, 3 H] + AlCl₃(PMe₃)₂. With 3 Cl and 2 PMe₃, the Al atom has moved 7.3 Å from its site, and is already partly removed. By a learned potential, the surface with 3 Cl and 2 PMe₃ on its Al atom and 3 H on its O atoms is metastable by about 3.4 eV.", "r²SCAN+rVV10": 2.32, "HSE06-D3(BJ)": 2.78, "rev-vdW-DF2": 2.04, "RPBE": 0.24, "ωB97M-V": 2.36}, {"member": "bare β-Ga₂O₃(010)", "note": "[Ga with 3 Cl and 2 PMe₃, 3 H] → [vacancy, 3 H] + GaCl₃(PMe₃)₂. With 3 Cl and 2 PMe₃, 1 of the surface's own O has changed site. That state's energy includes this, on which the methods can differ much. With 3 Cl and 2 PMe₃, the Ga atom has moved 3.3 Å from its site, and is already partly removed. Around the vacancy, 1 of the surface's own O has changed site. That state's energy includes this, on which the methods can differ much. By a learned potential, the surface with 3 Cl and 2 PMe₃ on its Ga atom and 3 H on its O atoms is metastable by about 1.4 eV. The whole face can rebuild to a lower form.", "r²SCAN+rVV10": 3.12, "HSE06-D3(BJ)": 3.29, "rev-vdW-DF2": 2.56, "RPBE": -0.17, "ωB97M-V": 3.17}], "agreement": {"margin": 0.03, "all methods but RPBE": {"on_each_member's_sign": {"agree": 5, "disagree": 0}, "on_each_pair's_order": {"agree": 10, "disagree": 0}}, "all methods": {"on_each_member's_sign": {"agree": 3, "disagree": 2}, "on_each_pair's_order": {"agree": 9, "disagree": 1}}, "HSE06-D3(BJ) against r²SCAN+rVV10": {"on_each_member's_sign": {"agree": 5, "disagree": 0}, "on_each_pair's_order": {"agree": 10, "disagree": 0}, "mean_difference": 0.332, "mean_absolute_difference_as_percent_of_the_mean_size": 9.3, "mean_absolute_difference_in_changes_between_members_as_percent_of_their_mean_size": 10.1}, "rev-vdW-DF2 against r²SCAN+rVV10": {"on_each_member's_sign": {"agree": 5, "disagree": 0}, "on_each_pair's_order": {"agree": 10, "disagree": 0}, "mean_difference": -0.458, "mean_absolute_difference_as_percent_of_the_mean_size": 12.9, "mean_absolute_difference_in_changes_between_members_as_percent_of_their_mean_size": 14.6}, "ωB97M-V against r²SCAN+rVV10": {"on_each_member's_sign": {"agree": 5, "disagree": 0}, "on_each_pair's_order": {"agree": 10, "disagree": 0}, "mean_difference": 0.216, "mean_absolute_difference_as_percent_of_the_mean_size": 6.1, "mean_absolute_difference_in_changes_between_members_as_percent_of_their_mean_size": 11.8}, "RPBE against r²SCAN+rVV10": {"on_each_member's_sign": {"agree": 3, "disagree": 2}, "on_each_pair's_order": {"agree": 9, "disagree": 1}, "mean_difference": -3.0, "mean_absolute_difference_as_percent_of_the_mean_size": 84.4, "mean_absolute_difference_in_changes_between_members_as_percent_of_their_mean_size": 46.1}}}, {"quantity": "the energy of the whole removal from this site, in eV", "methods_and_checks": ["A model of a step in thermal atomic layer etching. Materials and reagents are varied systematically, so this pair needn't be a known or workable etch. Each value is the energy of its equation's right side less the left, so a large positive one is a very unfavourable step. What isn't in square brackets is a gas. Each gas is the one written molecule, though some would condense or form dimers, as those of Al and Ga do strongly. Plane-wave PAW DFT, with no zero-point terms. Learned potentials proposed the structures, r²SCAN+rVV10 converged them, and any other method is a single point on those. RPBE has no dispersion term, so can put a state that dispersion binds, as it does a large adsorbed molecule, far too high. This sort of step hasn't been checked against measurements on surfaces. With two or more ligands on the atom, one search alone can miss a far lower form. "], "members": [{"member": "bare amorphous Al₂O₃", "note": "[surface] + 3 HCl + 2 PMe₃ → [vacancy, 3 H] + AlCl₃(PMe₃)₂. Around the vacancy, 1 of the surface's own O has changed site. That state's energy includes this, on which the methods can differ much. Its own record lists a doubt.", "r²SCAN+rVV10": -4.63, "HSE06-D3(BJ)": -4.64, "rev-vdW-DF2": -4.18, "RPBE": -3.33, "ωB97M-V": -4.31}, {"member": "bare bixbyite In₂O₃(111)", "note": "[surface] + 3 HCl + 2 PMe₃ → [vacancy, 3 H] + InCl₃(PMe₃)₂. Its own record lists a doubt.", "r²SCAN+rVV10": -3.95, "HSE06-D3(BJ)": -4.09, "rev-vdW-DF2": -3.59, "RPBE": -3.1, "ωB97M-V": -3.79}, {"member": "bare bixbyite Y₂O₃(111)", "note": "[surface] + 3 HCl + 2 PMe₃ → [vacancy, 3 H] + YCl₃(PMe₃)₂.", "r²SCAN+rVV10": -2.81, "HSE06-D3(BJ)": -2.88, "rev-vdW-DF2": -2.5, "RPBE": -2.47, "ωB97M-V": -2.6}, {"member": "bare hexagonal La₂O₃(0001)", "note": "[surface] + 3 HCl + 2 PMe₃ → [vacancy, 3 H] + LaCl₃(PMe₃)₂.", "r²SCAN+rVV10": -3.25, "HSE06-D3(BJ)": -3.34, "rev-vdW-DF2": -2.93, "RPBE": -3.09, "ωB97M-V": -3.13}, {"member": "bare α-Al₂O₃(0001)", "note": "[surface] + 3 HCl + 2 PMe₃ → [vacancy, 3 H] + AlCl₃(PMe₃)₂.", "r²SCAN+rVV10": -3.9, "HSE06-D3(BJ)": -3.83, "rev-vdW-DF2": -3.48, "RPBE": -2.77, "ωB97M-V": -3.59}, {"member": "bare β-Ga₂O₃(010)", "note": "[surface] + 3 HCl + 2 PMe₃ → [vacancy, 3 H] + GaCl₃(PMe₃)₂. Around the vacancy, 1 of the surface's own O has changed site. That state's energy includes this, on which the methods can differ much. The whole face can rebuild to a lower form.", "r²SCAN+rVV10": -6.37, "HSE06-D3(BJ)": -6.43, "rev-vdW-DF2": -5.87, "RPBE": -5.26, "ωB97M-V": -6.11}], "agreement": {"margin": 0.03, "all methods but RPBE": {"on_each_member's_sign": {"agree": 6, "disagree": 0}, "on_each_pair's_order": {"agree": 15, "disagree": 0}}, "all methods": {"on_each_member's_sign": {"agree": 6, "disagree": 0}, "on_each_pair's_order": {"agree": 13, "disagree": 1, "too_close_to_tell": 1}}, "HSE06-D3(BJ) against r²SCAN+rVV10": {"on_each_member's_sign": {"agree": 6, "disagree": 0}, "on_each_pair's_order": {"agree": 15, "disagree": 0}, "mean_difference": -0.05, "mean_absolute_difference_as_percent_of_the_mean_size": 1.8, "mean_absolute_difference_in_changes_between_members_as_percent_of_their_mean_size": 5.9}, "rev-vdW-DF2 against r²SCAN+rVV10": {"on_each_member's_sign": {"agree": 6, "disagree": 0}, "on_each_pair's_order": {"agree": 15, "disagree": 0}, "mean_difference": 0.393, "mean_absolute_difference_as_percent_of_the_mean_size": 9.5, "mean_absolute_difference_in_changes_between_members_as_percent_of_their_mean_size": 6.4}, "ωB97M-V against r²SCAN+rVV10": {"on_each_member's_sign": {"agree": 6, "disagree": 0}, "on_each_pair's_order": {"agree": 15, "disagree": 0}, "mean_difference": 0.23, "mean_absolute_difference_as_percent_of_the_mean_size": 5.5, "mean_absolute_difference_in_changes_between_members_as_percent_of_their_mean_size": 6.8}, "RPBE against r²SCAN+rVV10": {"on_each_member's_sign": {"agree": 6, "disagree": 0}, "on_each_pair's_order": {"agree": 13, "disagree": 1, "too_close_to_tell": 1}, "mean_difference": 0.815, "mean_absolute_difference_as_percent_of_the_mean_size": 19.6, "mean_absolute_difference_in_changes_between_members_as_percent_of_their_mean_size": 37.9}}}, {"quantity": "the energy of the whole removal from the bulk crystal, in eV", "methods_and_checks": ["A model of a step in thermal atomic layer etching. Materials and reagents are varied systematically, so this pair needn't be a known or workable etch. Each value is the energy of its equation's right side less the left, so a large positive one is a very unfavourable step. What isn't in square brackets is a gas. Each gas is the one written molecule, though some would condense or form dimers, as those of Al and Ga do strongly. Plane-wave PAW DFT, with no zero-point terms. Learned potentials proposed the structures, r²SCAN+rVV10 converged them, and any other method is a single point on those. RPBE has no dispersion term, so can put a state that dispersion binds, as it does a large adsorbed molecule, far too high. This sort of step hasn't been checked against measurements on surfaces. With two or more ligands on the atom, one search alone can miss a far lower form. "], "members": [{"member": "bare bixbyite In₂O₃(111)", "note": "[In's share of the crystal] + 3 HCl + 2 PMe₃ → InCl₃(PMe₃)₂ + 1.5 H₂O. It doesn't depend on the face. Its own record lists a doubt.", "r²SCAN+rVV10": -2.72, "HSE06-D3(BJ)": -2.95, "rev-vdW-DF2": -2.67, "RPBE": -2.79, "ωB97M-V": -2.6}, {"member": "bare bixbyite Y₂O₃(111)", "note": "[Y's share of the crystal] + 3 HCl + 2 PMe₃ → YCl₃(PMe₃)₂ + 1.5 H₂O. It doesn't depend on the face.", "r²SCAN+rVV10": -1.4, "HSE06-D3(BJ)": -1.48, "rev-vdW-DF2": -1.26, "RPBE": -1.59, "ωB97M-V": -1.23}, {"member": "bare hexagonal La₂O₃(0001)", "note": "[La's share of the crystal] + 3 HCl + 2 PMe₃ → LaCl₃(PMe₃)₂ + 1.5 H₂O. It doesn't depend on the face.", "r²SCAN+rVV10": -1.72, "HSE06-D3(BJ)": -1.77, "rev-vdW-DF2": -1.54, "RPBE": -1.99, "ωB97M-V": -1.57}, {"member": "bare α-Al₂O₃(0001)", "note": "[Al's share of the crystal] + 3 HCl + 2 PMe₃ → AlCl₃(PMe₃)₂ + 1.5 H₂O. It doesn't depend on the face.", "r²SCAN+rVV10": -0.98, "HSE06-D3(BJ)": -1.06, "rev-vdW-DF2": -0.92, "RPBE": -1.07, "ωB97M-V": -0.75}, {"member": "bare β-Ga₂O₃(010)", "note": "[Ga's share of the crystal] + 3 HCl + 2 PMe₃ → GaCl₃(PMe₃)₂ + 1.5 H₂O. It doesn't depend on the face.", "r²SCAN+rVV10": -2.39, "HSE06-D3(BJ)": -2.56, "rev-vdW-DF2": -2.35, "RPBE": -2.33, "ωB97M-V": -2.18}], "agreement": {"margin": 0.03, "all methods but RPBE": {"on_each_member's_sign": {"agree": 5, "disagree": 0}, "on_each_pair's_order": {"agree": 10, "disagree": 0}}, "all methods": {"on_each_member's_sign": {"agree": 5, "disagree": 0}, "on_each_pair's_order": {"agree": 10, "disagree": 0}}, "HSE06-D3(BJ) against r²SCAN+rVV10": {"on_each_member's_sign": {"agree": 5, "disagree": 0}, "on_each_pair's_order": {"agree": 10, "disagree": 0}, "mean_difference": -0.122, "mean_absolute_difference_as_percent_of_the_mean_size": 6.6, "mean_absolute_difference_in_changes_between_members_as_percent_of_their_mean_size": 10.1}, "rev-vdW-DF2 against r²SCAN+rVV10": {"on_each_member's_sign": {"agree": 5, "disagree": 0}, "on_each_pair's_order": {"agree": 10, "disagree": 0}, "mean_difference": 0.094, "mean_absolute_difference_as_percent_of_the_mean_size": 5.1, "mean_absolute_difference_in_changes_between_members_as_percent_of_their_mean_size": 8.3}, "ωB97M-V against r²SCAN+rVV10": {"on_each_member's_sign": {"agree": 5, "disagree": 0}, "on_each_pair's_order": {"agree": 10, "disagree": 0}, "mean_difference": 0.176, "mean_absolute_difference_as_percent_of_the_mean_size": 9.6, "mean_absolute_difference_in_changes_between_members_as_percent_of_their_mean_size": 6.3}, "RPBE against r²SCAN+rVV10": {"on_each_member's_sign": {"agree": 5, "disagree": 0}, "on_each_pair's_order": {"agree": 10, "disagree": 0}, "mean_difference": -0.112, "mean_absolute_difference_as_percent_of_the_mean_size": 7.4, "mean_absolute_difference_in_changes_between_members_as_percent_of_their_mean_size": 17.4}}}]}